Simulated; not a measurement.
{"material": "amorphous Mg₅₅Si₃₈Ti₇ oxide", "family": "silicate, aluminate and oxynitride glasses", "design": {"Al": 0, "Mg": 55, "Sr": 0, "La": 0, "Y": 0, "Sc": 0, "Ta": 0, "Ti": 7, "nitrogen": 0}, "nominal_atomic_percent": {"Mg": 22.45, "Si": 15.51, "Ti": 2.86, "O": 59.18}, "method": "One small cell of this glass, which a learned potential quenched from the melt. r²SCAN in the DFT code relaxed the atoms without spin, in a cell whose volume the potential had set, and HSE06 was run on the result. A gap lies between a cell's highest filled and lowest empty levels at Γ, so tail and defect states count. The formation energy is from the elements' crystals and O₂ and N₂ molecules, with no correction. The quench is many orders of magnitude faster than any real melt's, and the glass has no hydrogen or pores, so a deposited film may be denser or lighter. This composition may crystallise or unmix when it is really melted.", "check_against_measurements": "None of these values has been checked against measurements.", "atoms_in_the_cell": {"Mg": 18, "O": 48, "Si": 12, "Ti": 3}, "shows_crystalline_order": false, "formation_energy_ev_per_atom": -2.945, "r2scan_gap_ev": 3.079, "hse06_gap_ev": 4.417, "relaxation": {"converged": true, "steps": 7, "energy_change_ev": -0.112, "largest_force_left_ev_per_angstrom": 0.039}, "structure_from_the_learned_potential": {"cubic_cell_side_angstrom": 9.961, "positions_angstrom": {"Mg": [[3.333, 6.295, 9.562], [1.756, 6.01, 4.43], [3.968, 4.516, 2.472], [8.792, 8.586, 0.529], [3.581, 8.703, 1.709], [8.463, 2.73, 4.709], [5.847, 2.535, 3.447], [7.866, 8.603, 5.041], [0.611, 3.818, 2.147], [0.698, 0.442, 1.236], [8.064, 9.9, 7.839], [7.023, 4.486, 7.436], [4.291, 5.873, 6.986], [3.332, 2.089, 7.507], [4.189, 9.506, 8.565], [0.882, 8.983, 3.937], [3.242, 1.078, 4.066], [7.891, 2.378, 0.751]], "O": [[0.329, 2.982, 3.998], [2.622, 9.288, 4.823], [3.354, 6.762, 5.411], [0.024, 6.058, 7.419], [5.196, 4.254, 8.156], [4.128, 2.469, 2.48], [2.575, 4.245, 3.763], [1.013, 5.8, 2.515], [2.512, 2.244, 5.583], [2.546, 5.379, 8.018], [7.527, 6.721, 1.337], [5.087, 1.274, 4.728], [5.016, 8.815, 5.89], [4.472, 8.151, 3.405], [4.698, 7.35, 8.47], [9.162, 9.95, 4.082], [9.792, 6.569, 0.265], [0.296, 8.376, 2.059], [4.222, 4.917, 0.599], [7.577, 1.845, 3.1], [8.36, 1.875, 8.872], [1.207, 8.446, 7.287], [2.467, 0.495, 8.234], [0.219, 9.569, 9.419], [5.335, 5.653, 3.323], [7.173, 0.307, 6.085], [4.948, 0.95, 7.396], [8.445, 3.228, 6.64], [8.672, 0.471, 1.384], [1.446, 2.312, 1.109], [8.86, 4.194, 1.071], [6.993, 9.094, 2.979], [7.492, 5.665, 9.069], [8.62, 8.23, 6.805], [7.3, 6.816, 4.199], [4.092, 0.135, 0.463], [5.224, 7.606, 1.062], [1.305, 4.582, 5.853], [7.0, 3.975, 4.298], [3.697, 2.621, 9.445], [7.226, 8.688, 9.235], [6.008, 5.557, 6.092], [0.605, 3.491, 8.129], [6.136, 3.102, 0.535], [0.428, 7.346, 5.04], [0.055, 0.997, 7.208], [2.369, 7.36, 0.85], [2.361, 0.259, 2.388]], "Si": [[1.689, 3.371, 4.803], [1.012, 9.857, 8.057], [4.914, 3.709, 9.669], [0.063, 7.496, 6.618], [9.338, 2.442, 7.744], [8.431, 5.62, 0.475], [5.576, 0.429, 6.01], [0.92, 7.0, 1.462], [6.438, 5.447, 4.557], [3.824, 8.225, 4.918], [8.102, 0.337, 2.905], [1.135, 4.888, 7.455]], "Ti": [[6.148, 7.398, 2.679], [6.251, 7.234, 9.516], [3.213, 1.634, 1.094]]}}, "structure_relaxed_by_dft": {"cubic_cell_side_angstrom": 9.961, "positions_angstrom": {"Mg": [[3.306, 6.297, 9.539], [1.764, 6.009, 4.444], [3.961, 4.549, 2.469], [8.793, 8.548, 0.533], [3.565, 8.734, 1.689], [8.495, 2.756, 4.678], [5.849, 2.501, 3.419], [7.842, 8.616, 5.053], [0.607, 3.801, 2.109], [0.707, 0.427, 1.224], [8.056, 9.901, 7.828], [7.025, 4.464, 7.438], [4.325, 5.861, 6.98], [3.339, 2.075, 7.529], [4.206, 9.516, 8.59], [0.897, 8.996, 3.923], [3.227, 1.061, 4.06], [7.858, 2.383, 0.752]], "O": [[0.38, 2.99, 3.975], [2.623, 9.285, 4.851], [3.372, 6.758, 5.425], [0.024, 6.074, 7.419], [5.206, 4.28, 8.165], [4.102, 2.499, 2.479], [2.647, 4.273, 3.845], [1.102, 5.768, 2.479], [2.517, 2.236, 5.602], [2.55, 5.356, 8.0], [7.517, 6.745, 1.331], [5.081, 1.25, 4.71], [5.048, 8.797, 5.868], [4.437, 8.156, 3.403], [4.712, 7.34, 8.49], [9.157, 9.917, 4.075], [9.787, 6.544, 0.276], [0.29, 8.339, 2.068], [4.213, 4.95, 0.592], [7.595, 1.832, 3.085], [8.34, 1.895, 8.875], [1.209, 8.448, 7.272], [2.465, 0.486, 8.254], [0.195, 9.546, 9.408], [5.351, 5.677, 3.311], [7.175, 0.321, 6.078], [4.954, 0.942, 7.389], [8.452, 3.21, 6.62], [8.667, 0.432, 1.384], [1.439, 2.291, 1.109], [8.835, 4.19, 1.109], [6.97, 9.109, 3.017], [7.492, 5.651, 9.093], [8.616, 8.228, 6.799], [7.294, 6.834, 4.197], [4.092, 0.162, 0.471], [5.224, 7.621, 1.073], [1.262, 4.572, 5.858], [7.003, 3.973, 4.252], [3.689, 2.648, 9.448], [7.201, 8.666, 9.229], [6.041, 5.543, 6.077], [0.575, 3.51, 8.165], [6.121, 3.138, 0.561], [0.435, 7.34, 5.033], [0.052, 1.001, 7.216], [2.353, 7.402, 0.798], [2.345, 0.245, 2.395]], "Si": [[1.72, 3.381, 4.819], [1.014, 9.852, 8.054], [4.906, 3.734, 9.673], [0.064, 7.501, 6.608], [9.335, 2.442, 7.747], [8.415, 5.615, 0.504], [5.578, 0.422, 6.0], [0.933, 6.99, 1.447], [6.458, 5.454, 4.531], [3.824, 8.225, 4.942], [8.11, 0.319, 2.902], [1.118, 4.887, 7.457]], "Ti": [[6.098, 7.434, 2.706], [6.26, 7.208, 9.532], [3.212, 1.664, 1.091]]}}, "run_times": ["a learned potential's quench at 7 K/ps in LAMMPS, 4 melts to a run, 4 runs (399 to 402 atoms): 3,954 to 6,072 s each on 4 vCPUs (AMD EPYC).", "a learned potential's quench of 6 small cells in LAMMPS (81 atoms): 376 s on 4 vCPUs (AMD EPYC).", "r²SCAN relaxation, 6 runs (78 to 81 atoms): 19 to 50 s each on 16 vCPUs (AMD EPYC).", "r²SCAN single point, 6 runs (78 to 81 atoms): 6 to 11 s each on 16 vCPUs (AMD EPYC).", "HSE06 single point, 6 runs (78 to 81 atoms): 13 to 21 s each on 16 vCPUs (AMD EPYC)."]}